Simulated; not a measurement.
{"material": "F-43m AlAs(110) on Pnma LaFeO₃(100)", "family": "junctions of semiconductors and insulators", "design": {"substrate": "LaFeO3", "film": "AlAs", "fit": 1}, "method": "One abrupt interface between two stoichiometric slabs in vacuum, at 0 K, with the film strained to the substrate. Indices are on the axes of each space group's standard setting. Each crystal was relaxed beforehand in r²SCAN+rVV10 in VASP. The learned potential PET-MAD ranked its faces and endings, and with D3 chose the arrangement, and but for magnetic metals and some other magnets set the film's thinning and inner displacements and each slab's far face, which DFT holds as they are. r²SCAN+rVV10 in our DFT code (PAW, 480 eV, dipole correction) relaxed up to 6 Å on each side of the interface, and the same atoms of each slab alone, for up to three pairs of endings. The values are those of the pair with the highest work of separation less the cost of its two cuts, which is the potential's less what the bare slabs gain in DFT. Band edges are those of the unstrained bulk crystals in HSE06, plus any spin–orbit shift from r²SCAN in VASP, lined up by the atoms' potentials in each slab's middle, and followed to the interface along any field there.", "check_against_measurements": {"summary": "The valence offsets were compared with published measurements on 103 pairs, whatever face was measured, and the conduction offsets on 40, many of them derived from measured gaps. They were 0.91 and 0.93 eV off (root mean square). Half of the valence offsets were within 0.38 eV, but 19 missed by over 1 eV, and the worst by 3.9 eV. Sorted afterwards, those with a face that is said to be made neutral by a partly filled plane, or with a warning of a field, did no better than predicting no change, and those with a gap of over 6 eV were about 1.2 eV off. The work and the dipole are unchecked. About a fifth of the library was added after this comparison: most of its magnets, ordered alloys and semimetals, every crystal of over 24 atoms, and those with Pr, Nd or a noble gas.", "properties": {"valence offset": {"bar": "missed, with a mean error in a change of 0.92 eV, against a bar of 0.35 and 1.76 for predicting no change", "least_change_taken_as_resolved": "0.95 eV"}, "conduction offset": {"bar": "missed, with a mean error in a change of 0.70 eV, against a bar of 0.35 and 1.42 for predicting no change", "least_change_taken_as_resolved": "0.95 eV"}}}, "known_limit": "Our DFT code often warns that a k-mesh, which is shifted off Γ, lacks the crystal's symmetry. For 107 bulk crystals with that warning, the HSE06 gaps were within 0.1 eV of VASP's. Its effect on the slabs is untested.", "warnings": ["HSE06 can miss a magnet's gap by over 1 eV. It makes those of iron(III)'s and chromium(III)'s oxides too wide, and those of manganese(II)'s compounds too narrow.", "Nothing tests how far the two crystals would react in time, or whether this interface could be grown. Other faces, endings or oxygen contents can give very different values."], "substrate": {"formula": "LaFeO3", "space_group": "Pnma", "lattice_lengths_A": [5.544, 7.82, 5.533], "face": "(100)", "cells_in_the_ending": 1, "outer_planes_before_relaxing": "O₂, LaFe₂O₂ at 1.2 Å, La at 1.4 Å, O₂ at 2.4 Å", "on_the_relaxed_bare_face": "each element's outermost atom lies at a depth of 0.0 Å for O, 0.8 Å for La and 1.0 Å for Fe", "space_group_note": "The group is that without the spins. The cell was relaxed in a magnetic order of lower symmetry.", "hse06_gap_eV": 3.66, "r2scan_rvv10_gap_without_spin_orbit_coupling_eV": 1.7, "spin_orbit_coupling_included": false, "bare_ionisation_energy_eV": 6.54, "bare_electron_affinity_eV": 2.88}, "film": {"formula": "AlAs", "space_group": "F-43m", "lattice_lengths_A": [5.667, 5.667, 5.667], "face": "(110)", "cells_in_the_ending": 1, "outer_planes_before_relaxing": "AlAs, AlAs at 2.0 Å", "on_the_relaxed_bare_face": "each element's outermost atom lies at a depth of 0.0 Å for As and 0.7 Å for Al", "note": "The lattice lengths are the unstrained crystal's, and the bare levels the strained film's.", "hse06_gap_eV": 1.98, "r2scan_rvv10_gap_without_spin_orbit_coupling_eV": 1.76, "spin_orbit_coupling_included": true, "bare_ionisation_energy_eV": 5.65, "bare_electron_affinity_eV": 3.67}, "fit": "2 cells of AlAs(110) on 1 of LaFeO₃(100), with [001] along [001], in 43.3 Å² and 106 atoms; the film is strained by −2.4% and −2.4% in the plane and +1.5% along its normal", "values": {"valence_offset_eV": 2.54, "conduction_offset_eV": 0.86, "work_of_separation_J_per_m2": 1.88, "shortest_distance_across_A": 1.81, "interface_dipole_eV": 1.65, "alignment": "staggered (type II), with the lower conduction edge in LaFeO₃ and the higher valence edge in AlAs"}, "standard_errors": {}, "definitions": {"valence_offset_eV": "The film's valence edge less the substrate's.", "conduction_offset_eV": "The film's conduction edge less the substrate's.", "work_of_separation_J_per_m2": "The energy to part the interface into two relaxed slabs, with the film still strained.", "shortest_distance_across_A": "The shortest distance between an atom of the substrate and one of the film.", "interface_dipole_eV": "How far joining raises the film's levels against the substrate's, from where a common vacuum level puts them."}, "search": ["the learned potential PET-MAD, with D3's dispersion, relaxed 32 placings of 2 pairs of endings, and has a work of separation of 2.01 J/m² for this one", "LaFeO₃ ends, before relaxing and in one cell of its face, in O₂, LaFe₂O₂ at 1.2 Å, La at 1.4 Å, O₂ at 2.4 Å", "AlAs ends, before relaxing and in one cell of its face, in AlAs, AlAs at 2.0 Å", "the potential has no spin, and was given Ga in place of Fe"], "other_endings": ["in the same DFT with LaFeO₃ ending in O, O at 0.4 Å, LaFe₂O₂ at 1.5 Å, La at 1.7 Å (the cut goes through a plane of O₂, and leaves it partly filled, with O), which ranks 0.13 J/m² behind: valence offset +2.47 eV, conduction offset +0.80 eV, dipole +1.65 eV and work of separation 1.80 J/m², with a bare ionisation energy of 6.47 eV for LaFeO₃ and Al–O nearest across (its joined cell's furthest atom, of O, moved 2.80 Å; less sure, for a rearranged joined cell and a rearranged bare slab)"], "bonding": "shortest distance across 1.81 Å (Al–O, the film's atom first); contacts within 1.17 times their covalent radii and 0.7 Å of both atoms' shortest: Al–O 4.6 per nm² at 1.81 Å, As–La 4.6 per nm² at 3.10–3.16 Å", "magnetism": ["bulk LaFeO₃ is antiferromagnetic, with 4.0 µB on Fe, which came lowest from 4 collinear starts in VASP's r²SCAN before it was relaxed, by 93 meV for each magnetic atom; longer and non-collinear orders weren't tried, and the real crystal's may differ", "in our DFT code's spheres, which differ from VASP's, its magnetic atoms nearest the interface have 3.6 µB on Fe, against 3.6 µB on Fe at the bare face; inside the slab they have 3.8 µB on Fe", "LaFeO₃'s cells are counted as magnetic ones, and its slab's moments needn't cancel", "LaFeO₃'s edges leave out spin–orbit coupling", "with spins started as in the bulk, the joined cell has 0.0 µB, and its parts 0.0"], "moments_of_the_structures_atoms_bohr_magnetons": [-0.18, 0.18, 0.0, 0.0, 3.6, -3.6, -0.0, -0.0, 0.01, -0.01, -0.06, 0.06, -0.0, -0.0, -3.72, 3.73, 0.0, -0.0, 0.0, -0.0, -0.01, 0.01, -0.0, 0.0, 3.78, -3.78, -0.0, 0.0, -0.0, 0.0, 0.01, -0.01, -0.0, 0.0, -3.78, 3.78, -0.0, 0.0, 0.0, -0.0, -0.01, 0.01, -0.0, -0.0, 3.78, -3.78, 0.0, -0.0, -0.02, 0.02, 0.01, -0.01, -0.0, -0.0, -3.74, 3.74, -0.0, -0.0, -0.06, 0.06, -0.02, 0.02, -0.0, -0.0, 3.64, -3.64, -0.0, 0.0, -0.1, 0.1, -0.0, 0.0, 0.0, -0.0, -0.0, 0.0, 0.0, -0.0, -0.0, 0.0, 0.0, -0.0, -0.0, 0.0, 0.0, -0.0, -0.0, 0.0, 0.0, -0.0, -0.0, 0.0, 0.0, -0.0, -0.0, 0.0, 0.0, -0.0, -0.0, 0.0, 0.0, -0.0, -0.0, 0.0, 0.0, -0.0], "structure": {"cell_A": [[5.533, 0.0, 0.0], [0.0, 7.82, 0.0], [0.0, 0.0, 50.4]], "symbols": "O O La O Fe Fe O La O O O O La O Fe Fe O La O O O O La O Fe Fe O La O O O O La O Fe Fe O La O O O O La O Fe Fe O La O O O O La O Fe Fe O La O O O O La O Fe Fe O La O O Al As Al As Al As Al As Al As Al As Al As Al As Al As Al As Al As Al As Al As Al As Al As Al As Al As Al As", "substrate_atoms": 70, "positions_from_the_learned_potential_A": [[3.8, 3.82, 6.86], [3.81, 0.09, 6.86], [2.93, 5.87, 7.69], [0.4, 1.96, 7.73], [5.38, 0.09, 7.9], [5.38, 3.83, 7.9], [5.34, 5.86, 7.89], [2.82, 1.96, 7.91], [1.54, 4.14, 8.93], [1.54, 7.59, 8.92], [4.35, 3.64, 9.5], [4.35, 0.26, 9.5], [0.08, 5.86, 10.38], [2.38, 1.95, 10.52], [2.75, 0.02, 10.56], [2.75, 3.89, 10.56], [3.1, 5.86, 10.55], [5.51, 1.95, 10.76], [1.22, 4.21, 11.78], [1.22, 7.52, 11.78], [3.97, 3.6, 12.12], [3.97, 0.31, 12.12], [2.73, 5.86, 13.16], [0.41, 1.95, 13.25], [0.0, 0.0, 13.33], [0.0, 3.91, 13.33], [5.12, 5.86, 13.4], [2.8, 1.95, 13.49], [1.56, 4.22, 14.53], [1.56, 7.51, 14.53], [4.33, 3.6, 14.89], [4.33, 0.31, 14.89], [0.04, 5.86, 15.93], [2.35, 1.95, 16.02], [2.77, 0.0, 16.1], [2.77, 3.91, 16.1], [3.18, 5.86, 16.18], [5.5, 1.95, 16.26], [1.21, 4.22, 17.3], [1.21, 7.51, 17.3], [3.97, 3.6, 17.67], [3.97, 0.31, 17.67], [2.73, 5.86, 18.7], [0.41, 1.95, 18.79], [0.0, 0.0, 18.87], [0.0, 3.91, 18.87], [5.12, 5.86, 18.95], [2.8, 1.95, 19.04], [1.56, 4.22, 20.07], [1.56, 7.51, 20.07], [4.33, 3.65, 20.46], [4.33, 0.25, 20.46], [0.04, 5.86, 21.44], [2.47, 1.95, 21.57], [2.77, 7.8, 21.63], [2.77, 3.93, 21.63], [3.11, 5.87, 21.73], [0.03, 1.96, 21.67], [1.19, 4.12, 22.74], [1.19, 7.61, 22.75], [3.79, 3.69, 23.4], [3.79, 0.22, 23.4], [2.69, 5.87, 24.3], [0.23, 1.96, 24.05], [5.5, 7.77, 24.2], [5.5, 3.96, 24.2], [5.15, 5.86, 24.02], [2.53, 1.96, 24.52], [1.31, 4.03, 25.55], [1.31, 7.7, 25.55], [5.51, 3.91, 42.83], [4.35, 5.87, 43.54], [3.21, 5.86, 41.37], [1.78, 3.91, 41.23], [0.41, 3.91, 39.21], [4.51, 5.87, 39.26], [3.2, 5.87, 37.2], [1.78, 3.91, 37.2], [0.43, 3.91, 35.17], [4.55, 5.87, 35.17], [3.2, 5.87, 33.13], [1.78, 3.91, 33.13], [0.43, 3.9, 31.1], [4.55, 5.87, 31.12], [3.21, 5.87, 29.09], [1.79, 3.91, 29.09], [0.38, 3.98, 27.11], [4.38, 5.87, 27.01], [5.51, 0.0, 42.83], [4.35, 1.96, 43.54], [3.21, 1.96, 41.37], [1.78, 0.0, 41.23], [0.41, 0.0, 39.21], [4.51, 1.96, 39.26], [3.2, 1.96, 37.2], [1.78, 0.0, 37.2], [0.43, 0.0, 35.17], [4.55, 1.96, 35.17], [3.2, 1.96, 33.13], [1.78, 0.0, 33.13], [0.42, 0.01, 31.1], [4.53, 1.96, 31.1], [3.23, 1.96, 29.02], [1.79, 0.01, 29.09], [0.38, 7.76, 27.11], [4.5, 1.96, 26.96]], "relaxed_positions_A": [[3.8, 3.82, 6.86], [3.81, 0.09, 6.86], [2.93, 5.87, 7.69], [0.4, 1.96, 7.73], [5.38, 0.09, 7.9], [5.38, 3.83, 7.9], [5.34, 5.86, 7.89], [2.82, 1.96, 7.91], [1.54, 4.14, 8.93], [1.54, 7.59, 8.92], [4.35, 3.64, 9.5], [4.35, 0.26, 9.5], [0.08, 5.86, 10.38], [2.38, 1.95, 10.52], [2.75, 0.02, 10.56], [2.75, 3.89, 10.56], [3.1, 5.86, 10.55], [5.51, 1.95, 10.76], [1.22, 4.21, 11.78], [1.22, 7.52, 11.78], [3.97, 3.6, 12.12], [3.97, 0.31, 12.12], [2.73, 5.86, 13.16], [0.41, 1.95, 13.25], [0.0, 0.0, 13.33], [0.0, 3.91, 13.33], [5.12, 5.86, 13.4], [2.8, 1.95, 13.49], [1.56, 4.22, 14.53], [1.56, 7.51, 14.53], [4.33, 3.6, 14.89], [4.33, 0.31, 14.89], [0.04, 5.86, 15.93], [2.35, 1.95, 16.02], [2.77, 0.0, 16.1], [2.77, 3.91, 16.1], [3.18, 5.86, 16.18], [5.5, 1.95, 16.26], [1.21, 4.22, 17.3], [1.21, 7.51, 17.3], [3.97, 3.6, 17.67], [3.97, 0.31, 17.67], [2.73, 5.86, 18.7], [0.41, 1.95, 18.79], [0.0, 0.0, 18.87], [0.0, 3.91, 18.87], [5.12, 5.86, 18.95], [2.8, 1.95, 19.04], [1.56, 4.22, 20.07], [1.56, 7.51, 20.07], [4.33, 3.65, 20.47], [4.33, 0.26, 20.47], [0.02, 5.86, 21.46], [2.44, 1.95, 21.53], [2.77, 7.8, 21.67], [2.77, 3.92, 21.67], [3.11, 5.86, 21.74], [0.03, 1.95, 21.7], [1.12, 4.11, 22.74], [1.12, 7.62, 22.74], [3.73, 3.68, 23.43], [3.73, 0.23, 23.43], [2.67, 5.87, 24.34], [0.22, 1.96, 24.05], [5.47, 7.77, 24.25], [5.47, 3.96, 24.25], [5.15, 5.86, 24.01], [2.53, 1.96, 24.61], [1.38, 4.04, 25.57], [1.38, 7.69, 25.57], [5.52, 3.92, 42.86], [4.35, 5.87, 43.57], [3.22, 5.87, 41.4], [1.79, 3.91, 41.26], [0.41, 3.92, 39.24], [4.52, 5.87, 39.29], [3.2, 5.87, 37.23], [1.78, 3.91, 37.23], [0.44, 3.91, 35.2], [4.55, 5.87, 35.2], [3.2, 5.87, 33.16], [1.78, 3.91, 33.16], [0.44, 3.91, 31.13], [4.56, 5.87, 31.14], [3.22, 5.87, 29.1], [1.8, 3.91, 29.11], [0.43, 3.98, 27.11], [4.4, 5.87, 26.98], [5.52, 0.01, 42.86], [4.35, 1.96, 43.57], [3.22, 1.96, 41.4], [1.79, 0.0, 41.26], [0.41, 0.01, 39.24], [4.52, 1.96, 39.29], [3.2, 1.96, 37.23], [1.78, 0.0, 37.23], [0.44, 0.0, 35.2], [4.55, 1.96, 35.2], [3.2, 1.96, 33.16], [1.78, 0.0, 33.16], [0.44, 0.01, 31.13], [4.54, 1.96, 31.12], [3.25, 1.96, 29.04], [1.8, 0.01, 29.11], [0.43, 7.75, 27.11], [4.54, 1.96, 26.97]], "largest_force_eV_per_A": 0.049}, "run_times": ["structure search with the learned potential PET-MAD and D3 (106 atoms): 290 s on 16 vCPUs (AMD EPYC).", "r²SCAN+rVV10 potentials and edges of a bulk crystal in our DFT code, 2 runs (2 to 20 atoms): 4 to 11 s each on 16 vCPUs (AMD EPYC).", "HSE06 band edges of a bulk crystal in our DFT code, 2 runs (2 to 20 atoms): 6 to 29 s each on 16 vCPUs (AMD EPYC).", "r²SCAN+rVV10 relaxation of a slab in our DFT code, 5 runs (36 to 106 atoms): 29 to 424 s each on 16 vCPUs (AMD EPYC).", "r²SCAN+rVV10 single point of a slab in our DFT code, 5 runs (36 to 106 atoms): 33 to 410 s each on 16 vCPUs (AMD EPYC, Intel Xeon)."]}